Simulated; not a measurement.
{"property": "energy of slip along a plane", "host": "BeTe", "host_structure": "zinc-blende", "slip": "slip by 1/6[1 1 -2] on (1 1 1), in the glide set", "series": ["The slip by 1/6[1 1 -2] on (1 1 1), in the glide set in zinc-blende crystals", "Slip in zinc-blende BeTe"], "definition": "It's the generalised stacking-fault energy: the excess over the perfect crystal, for each unit of area, as the crystal above a plane slips on that below. Its highest value is the unstable fault energy, and isn't a dislocation's Peierls barrier. On the straight path the atoms and the cell relax only along the normal. No atom relaxes along the vector, and the plane keeps its smallest cell, so a lower route may exist.", "method": "r²SCAN, with plane waves and PAW, in a leaning periodic cell of 14 atoms with no vacuum, and one slip plane in its 23 Å. The learned potential PET-MAD mapped 99 shifts, up to 0.8 Å to either side of the straight path. It found no route over 4% lower, and r²SCAN's top fell by under 2% when it was shaken and freed sideways. The plane waves faded out smoothly about a cutoff of 300 eV, with Gaussian smearing of 0.05 eV, and energies are taken to zero width. It was relaxed on 7×7×1 (generalised) k-points, and its energy is on 12×12×1 (generalised). The DFT code's search for lower electronic states ran on each final structure, and included magnetic ones. HSE06, PBEsol and LDA repeated the highest points and the end as single points on r²SCAN's structures, at 300, 300 and 300 eV. The structures were scaled by 0.991 for PBEsol and 0.982 for LDA, which brings the pure host to that functional's own volume. HSE06 took the coarser mesh, and its energies add r²SCAN's change from that to the finer one. There is no spin–orbit coupling, and no vibration or temperature. Neighbours are listed out to 2.99 Å, or to 1.22 times the nearest one's distance if that is more.", "known_errors": "The energy of slip hasn't been checked against measurements. Cells half as long again moved six curves' tops by 0.3% on average. A search on a wider grid, with about four times the points, found no lower unbroken path for any of 20 curves drawn at random.", "geometry_r2SCAN": {"vector_in_the_printed_cells_ang": [2.001, 1.155, 0.0], "its_length_ang": 2.31, "gap_between_the_atomic_planes_ang": 0.817}, "straight_path": {"highest_energy_mJ_per_m2": {"r2SCAN": 841, "HSE06": 873, "PBEsol": 920, "LDA": 962}, "agreement": "The methods agree on the sign. They span 121, or 13% of their mean size.", "its_share_of_the_vector": 0.5, "steepest_slope_r2SCAN_GPa": 12.41, "curve_r2SCAN": {"share_of_the_vector": [0.1, 0.2, 0.3, 0.4, 0.5, 0.6, 0.7, 0.8, 0.9, 1.0], "energy_mJ_per_m2": [144, 421, 659, 798, 841, 799, 664, 434, 167, 27.7], "restoring_stress_GPa": [10.74, 11.97, 8.27, 3.82, 0.01, -3.73, -8.02, -11.54, -10.37, 0.0], "expansion_along_the_normal_ang": [0.04, 0.1, 0.16, 0.22, 0.24, 0.22, 0.18, 0.13, 0.08, 0.04], "gap_on_the_mesh_eV": [2.18, 1.69, 1.41, 1.32, 1.32, 1.38, 1.51, 1.76, 2.2, 2.51], "shortest_distance_across_the_plane_ang": ["Te–Be 2.37", "Te–Be 2.32", "Te–Be 2.31", "Te–Be 2.30", "Te–Be 2.30", "Te–Be 2.30", "Te–Be 2.31", "Te–Be 2.33", "Te–Be 2.37", "Te–Be 2.45"]}, "at_the_highest_point_r2SCAN": {"on_the_coarser_mesh_mJ_per_m2": 848, "nearest_inequivalent_atoms": [{"element": "Te", "height_ang": -3.81, "neighbours_ang": "1 Be at 2.442, 3 Be at 2.451", "bader_charge_e": -1.56}, {"element": "Be", "height_ang": -2.99, "neighbours_ang": "1 Te at 2.429, 3 Te at 2.451", "bader_charge_e": 1.56}, {"element": "Te", "height_ang": -0.56, "neighbours_ang": "2 Be at 2.296, 1 Be at 2.429", "bader_charge_e": -1.57}, {"element": "Be", "height_ang": 0.56, "neighbours_ang": "2 Te at 2.296, 1 Te at 2.400", "bader_charge_e": 1.58}, {"element": "Te", "height_ang": 2.96, "neighbours_ang": "1 Be at 2.400, 3 Be at 2.452", "bader_charge_e": -1.58}, {"element": "Be", "height_ang": 3.79, "neighbours_ang": "1 Te at 2.442, 3 Te at 2.452", "bader_charge_e": 1.56}], "cell_ang": [[4.001, 0.0, 0.0], [2.0, 3.465, 0.0], [-1.0, 1.732, 23.105]], "atoms_ang": ["Be 2.000 1.155 0.274", "Te 2.000 1.155 2.716", "Be 4.001 2.310 3.539", "Te 4.001 2.310 5.982", "Be 2.000 3.465 6.802", "Te 2.000 3.465 9.231", "Be 3.001 1.732 10.359", "Te 3.001 1.732 12.759", "Be 1.000 2.887 13.582", "Te 1.000 2.887 16.024", "Be 3.001 4.042 16.848", "Te 3.001 4.042 19.289", "Be 3.001 1.732 20.113", "Te 3.001 1.732 22.555"]}}, "energy_at_the_straight_path's_end_mJ_per_m2": {"r2SCAN": 27.7, "HSE06": 27.2, "PBEsol": 16.2, "LDA": 17.0}, "perfect_crystal_r2SCAN": {"space_group": "F-43m (216)", "unstrained_cell_to_which_the_indices_refer": {"a_ang": 5.658, "b_ang": 5.658, "c_ang": 5.658, "alpha": 90.0, "beta": 90.0, "gamma": 90.0}, "bulk_modulus_at_fixed_shape_and_sites_GPa": 59, "unstrained_gap_eV": 2.38, "atoms": [{"element": "Be", "neighbours_ang": "4 Te at 2.450", "bader_charge_e": 1.56}, {"element": "Te", "neighbours_ang": "4 Be at 2.450", "bader_charge_e": -1.56}]}, "run_times": ["r²SCAN relaxation of the perfect crystal, in the DFT code (2 atoms): 7 s on 8 vCPUs (AMD EPYC).", "a search of paths of slip on the learned potential PET-MAD (8 atoms): 22 s on 16 vCPUs (Intel Xeon).", "r²SCAN single points of the perfect crystal, in the DFT code (14 atoms): 24 s on 8 vCPUs (AMD EPYC).", "r²SCAN relaxations and single points along a slip, in the DFT code, 2 runs (14 atoms): 25 to 182 s each on 16 vCPUs (AMD EPYC).", "HSE06 single points on r²SCAN's structures, in the DFT code (14 atoms): 86 s on 16 vCPUs (AMD EPYC).", "PBEsol search for the perfect crystal's volume, in the DFT code (2 atoms): 5 s on 8 vCPUs (AMD EPYC).", "PBEsol single points on r²SCAN's structures, in the DFT code (14 atoms): 60 s on 16 vCPUs (Intel Xeon Platinum 8488C).", "LDA search for the perfect crystal's volume, in the DFT code (2 atoms): 4 s on 8 vCPUs (AMD EPYC).", "LDA single points on r²SCAN's structures, in the DFT code (14 atoms): 46 s on 16 vCPUs (Intel Xeon 6975P-C)."]}